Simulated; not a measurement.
{"series": "Adsorption of compounds of Al on hydroxylated monoclinic HfO₂(-111), with 2.3 terminal OH, 2.3 bridging OH and 2.3 H₂O per nm², beyond DFT", "what_changes": "the ligands", "about": "These values are gathered from the members' own records, and the series may have further members that aren't given here. A pair of members is compared in the methods that have both. The methods disagree on it if two put it in opposite orders, each by more than any stated margin, and it's otherwise too close to tell if one is within that margin. Signs are counted likewise. A percentage is null where the mean size is within the margin. Agreement between methods doesn't show that they're right.", "quantities": [{"quantity": "adsorption energy, in eV", "methods_and_checks": ["Plane-wave PAW DFT, with one adsorbate in a periodic slab's cell. A learned potential proposed the poses, r²SCAN+rVV10 relaxed the best, and the other functionals took its lowest structure, which they relaxed again on metals and left as it was elsewhere, so another form may be lower in them. Each value is for the lowest structure found in which the adsorbate stays whole, counted from the clean slab and the free adsorbate, and is negative for binding. A member that reacted in every start, or in effect in its lowest structure, is missing. Reactions weren't searched for and no barrier was calculated, so a member with no remark on a lower product may be only metastable too. Members can also differ in their cell, as each one's coverage shows, and unlike surfaces in their slab's thickness and in how fully they're ended. The methods beyond DFT are single points on r²SCAN+rVV10's structures. The RPA takes the whole slab and PBEsol's orbitals, and rSE adds renormalised single excitations. A CCSD(T)-corrected value is RPA+rSE's on the slab, or failing that r²SCAN+rVV10's, plus CCSD(T)'s difference from it on a capped cluster."], "members": [{"member": "AlCl3", "note": "0.8 per nm²; Cl bonded to the surface's Hf at 2.69 Å, hydrogen-bonded, with 1 Hf–O bond of the slab opened, in effect a displacement, in which a water molecule of the slab has moved to another metal atom; counted from the monomer, though its vapour can be largely dimers; in r²SCAN+rVV10 its class is unchecked against measurements; its own record has a doubt; in RPA+rSE its class is unchecked against measurements", "RPA+rSE": -3.19, "RPA": -3.12, "r²SCAN+rVV10": -3.46, "rev-vdW-DF2": -2.94, "RPBE-D3": -2.59, "HSE06-D3": -3.66, "ωB97M-V": -3.45}, {"member": "AlMe2Cl", "note": "0.8 per nm²; Al bonded to the surface's O at 1.84 Å, with 1 O–H bond of the slab opened; counted from the monomer, though its vapour can be largely dimers; in r²SCAN+rVV10 its class is unchecked against measurements; in RPA+rSE its class is unchecked against measurements", "RPA+rSE": -2.13, "RPA": -2.0, "r²SCAN+rVV10": -2.26, "rev-vdW-DF2": -1.91, "RPBE-D3": -1.79, "HSE06-D3": -2.33, "ωB97M-V": -2.27}, {"member": "AlMe3", "note": "0.8 per nm²; Al bonded to the surface's O at 1.89 Å, with 1 O–H bond of the slab opened; counted from the monomer, though its vapour can be largely dimers; in r²SCAN+rVV10 its class is unchecked against measurements; in RPA+rSE its class is unchecked against measurements", "RPA+rSE": -1.54, "RPA": -1.35, "r²SCAN+rVV10": -1.65, "rev-vdW-DF2": -1.32, "RPBE-D3": -1.28, "HSE06-D3": -1.68, "ωB97M-V": -1.63}], "agreement": {"margin": 0.05, "all methods": {"on_each_member's_sign": {"agree": 3, "disagree": 0}, "on_each_pair's_order": {"agree": 3, "disagree": 0}}, "RPA against RPA+rSE": {"on_each_member's_sign": {"agree": 3, "disagree": 0}, "on_each_pair's_order": {"agree": 3, "disagree": 0}, "mean_difference": 0.13, "mean_absolute_difference_as_percent_of_the_mean_size": 5.7, "mean_absolute_difference_in_changes_between_members_as_percent_of_their_mean_size": 7.3}, "r²SCAN+rVV10 against RPA+rSE": {"on_each_member's_sign": {"agree": 3, "disagree": 0}, "on_each_pair's_order": {"agree": 3, "disagree": 0}, "mean_difference": -0.17, "mean_absolute_difference_as_percent_of_the_mean_size": 7.4, "mean_absolute_difference_in_changes_between_members_as_percent_of_their_mean_size": 9.7}, "rev-vdW-DF2 against RPA+rSE": {"on_each_member's_sign": {"agree": 3, "disagree": 0}, "on_each_pair's_order": {"agree": 3, "disagree": 0}, "mean_difference": 0.23, "mean_absolute_difference_as_percent_of_the_mean_size": 10.1, "mean_absolute_difference_in_changes_between_members_as_percent_of_their_mean_size": 1.8}, "RPBE-D3 against RPA+rSE": {"on_each_member's_sign": {"agree": 3, "disagree": 0}, "on_each_pair's_order": {"agree": 3, "disagree": 0}, "mean_difference": 0.4, "mean_absolute_difference_as_percent_of_the_mean_size": 17.5, "mean_absolute_difference_in_changes_between_members_as_percent_of_their_mean_size": 20.6}, "HSE06-D3 against RPA+rSE": {"on_each_member's_sign": {"agree": 3, "disagree": 0}, "on_each_pair's_order": {"agree": 3, "disagree": 0}, "mean_difference": -0.27, "mean_absolute_difference_as_percent_of_the_mean_size": 11.8, "mean_absolute_difference_in_changes_between_members_as_percent_of_their_mean_size": 20.0}, "ωB97M-V against RPA+rSE": {"on_each_member's_sign": {"agree": 3, "disagree": 0}, "on_each_pair's_order": {"agree": 3, "disagree": 0}, "mean_difference": -0.163, "mean_absolute_difference_as_percent_of_the_mean_size": 7.1, "mean_absolute_difference_in_changes_between_members_as_percent_of_their_mean_size": 10.3}}}]}